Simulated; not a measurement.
{"material": "Pm-3m MgAg(100) on P4₂/nmc ZrO₂(001)", "family": "metals on semiconductors and insulators", "design": {"substrate": "ZrO2 P4_2/nmc", "film": "MgAg", "fit": 1}, "method": "One abrupt interface between two stoichiometric slabs in vacuum, at 0 K, with the film strained to the substrate. Indices are on the axes of each space group's standard setting. Each crystal was relaxed beforehand in r²SCAN+rVV10 in VASP. The learned potential PET-MAD ranked its faces and endings, and with D3 chose the arrangement, and but for magnetic metals and some other magnets set the film's thinning and inner displacements and each slab's far face, which DFT holds as they are. r²SCAN+rVV10 in our DFT code (PAW, 480 eV, dipole correction) relaxed up to 6 Å on each side of the interface, and the same atoms of each slab alone, for up to three pairs of endings. The values are those of the pair with the highest work of separation less the cost of its two cuts, which is the potential's less what the bare slabs gain in DFT. Band edges are those of the unstrained bulk crystals in HSE06, plus any spin–orbit shift from r²SCAN in VASP, lined up by the atoms' potentials in each slab's middle, and followed to the interface along any field there.", "check_against_measurements": {"summary": "The barriers were compared with published measurements on 249 pairs, whatever face was measured and with a pair's two barriers related by its measured gap, and were 0.45 eV off for electrons and 0.53 for holes (root mean square), with the largest misses on wide gaps. Their differences between two substrates under one metal beat predicting none, though for electrons only narrowly without the gaps of over 5 eV, but those between two metals on one substrate didn't: they were 0.44 eV off against 0.38, though 70% of those measured at 0.2 eV or more had the right sign. The works were compared with those of 62 pairs, mostly from liquid drops on ceramics or glass and then raised by 28% (the median by which the solid metals' calculated surface energies exceed their liquids' measured surface tensions), and were 0.76 J/m² too high on average, most of all on nitrides, SiC and diamond, and their differences were worse than predicting none (1.04 against 0.54 J/m²). The dipole is unchecked. Where two metals' barriers were calculated to differ by 0.65 eV or more, the measured difference was typically a third of that, so a ranking of metals is the calculation's, and may not hold in real contacts. The 25 electron barriers that were calculated at 0.6 eV or less, with 1.5 eV or more for holes, were 0.5 eV too low on average. About a fifth of the library was added after this comparison: most of its magnets, ordered alloys and semimetals, every crystal of over 24 atoms, and those with Pr, Nd or a noble gas. Eleven electron barriers with those metals, seven of them Cr's, were then 0.77 eV off, or 0.43 without Cr on BN, which was 2.2 eV too low. Three more were stopped unfinished.", "properties": {"electron barrier": {"bar": "missed, with an error in a change of substrate of 0.63 eV, against a bar of 0.40 and 1.31 for predicting no change", "least_change_taken_as_resolved": "0.65 eV"}, "hole barrier": {"bar": "missed, with an error in a change of substrate of 0.80 eV, against a bar of 0.40 and 1.71 for predicting no change", "least_change_taken_as_resolved": "0.8 eV"}}, "failed": {"a barrier's change between two metals on one substrate": "an error of 0.44 eV, against a bar of 0.40 and 0.38 for predicting no change", "work of separation": "an error in a change of 1.04 J/m², against a bar of 0.45 and 0.54 for predicting no change"}}, "warnings": ["Nothing tests how far the two crystals would react in time, or whether this interface could be grown. Other faces, endings or oxygen contents can give very different values."], "caution": "Some of these results are doubtful; see the notes after them.", "substrate": {"formula": "ZrO2", "space_group": "P4_2/nmc", "lattice_lengths_A": [3.596, 3.596, 5.201], "face": "(001)", "cells_in_the_ending": 1, "outer_planes_before_relaxing": "O, Zr at 1.0 Å, O at 2.1 Å, O at 2.6 Å", "on_the_relaxed_bare_face": "each element's outermost atom lies at a depth of 0.0 Å for O and 0.9 Å for Zr", "hse06_gap_eV": 5.69, "r2scan_rvv10_gap_without_spin_orbit_coupling_eV": 4.58, "spin_orbit_coupling_included": true, "bare_ionisation_energy_eV": 8.89, "bare_electron_affinity_eV": 3.2}, "film": {"formula": "MgAg", "space_group": "Pm-3m", "lattice_lengths_A": [3.286, 3.286, 3.286], "face": "(100)", "cells_in_the_ending": 1, "outer_planes_before_relaxing": "Mg, Ag at 1.6 Å", "on_the_relaxed_bare_face": "each element's outermost atom lies at a depth of 0.0 Å for Mg and 1.6 Å for Ag", "note": "The lattice lengths are the unstrained crystal's, and the bare levels the strained film's.", "bare_work_function_eV": 3.47}, "fit": "5 cells of MgAg(100) on 4 of ZrO₂(001), with [02-1] along [100], in 51.7 Å² and 124 atoms; the film is strained by −2.1% and −2.1% in the plane and +3.4% along its normal", "values": {"electron_barrier_eV": 0.63, "hole_barrier_eV": 5.07, "work_of_separation_J_per_m2": 1.2, "shortest_distance_across_A": 2.01, "interface_dipole_eV": -0.35}, "standard_errors": {}, "definitions": {"electron_barrier_eV": "The substrate's conduction edge less the Fermi level.", "hole_barrier_eV": "The Fermi level less the substrate's valence edge.", "work_of_separation_J_per_m2": "The energy to part the interface into two relaxed slabs, with the film still strained.", "shortest_distance_across_A": "The shortest distance between an atom of the substrate and one of the film.", "interface_dipole_eV": "How far joining raises the film's levels against the substrate's, from where a common vacuum level puts them."}, "search": ["the learned potential PET-MAD, with D3's dispersion, relaxed 32 placings of 2 pairs of endings, and has a work of separation of 1.61 J/m² for this one", "ZrO₂ ends, before relaxing and in one cell of its face, in O, Zr at 1.0 Å, O at 2.1 Å, O at 2.6 Å", "MgAg ends, before relaxing and in one cell of its face, in Mg, Ag at 1.6 Å"], "other_endings": ["in the same DFT with MgAg ending in Ag, Mg at 1.6 Å, which ranks 0.58 J/m² behind: electron barrier 0.94 eV, hole barrier 4.75 eV, dipole +0.07 eV and work of separation 0.64 J/m², with a bare work function of 4.21 eV for MgAg and Ag–O nearest across (its joined cell's furthest atom, of Zr, moved 0.51 Å)"], "bonding": "shortest distance across 2.01 Å (Mg–O, the film's atom first); contacts within 1.17 times their covalent radii and 0.7 Å of both atoms' shortest: Mg–O 7.7 per nm² at 2.01–2.02 Å, Mg–Zr 3.9 per nm² at 3.46–3.48 Å", "structure": {"cell_A": [[7.192, 0.0, 0.0], [0.0, 7.192, 0.0], [0.0, 0.0, 44.8]], "symbols": "O Zr O O Zr O O Zr O O Zr O O Zr O O Zr O O Zr O O Zr O O Zr O O Zr O O Zr O O Zr O O Zr O O Zr O O Zr O O Zr O O Zr O O Zr O O Zr O O Zr O O Zr O O Zr O O Zr O O Zr O O Zr O O Zr O O Zr O O Zr O Ag Mg Ag Mg Ag Mg Ag Mg Ag Mg Ag Mg Ag Mg Ag Mg Ag Mg Ag Mg Ag Mg Ag Mg Ag Mg Ag Mg Ag Mg Ag Mg Ag Mg Ag Mg Ag Mg Ag Mg", "substrate_atoms": 84, "positions_from_the_learned_potential_A": [[1.78, 0.01, 6.74], [1.78, 1.8, 7.69], [7.18, 1.81, 8.62], [1.78, 0.01, 9.36], [7.17, 0.0, 10.33], [7.19, 1.8, 11.33], [1.8, 0.0, 11.94], [1.8, 1.8, 12.95], [0.0, 1.8, 13.99], [1.8, 0.0, 14.51], [0.0, 0.0, 15.55], [0.0, 1.8, 16.59], [1.8, 0.0, 17.11], [1.8, 1.8, 18.15], [0.0, 1.83, 19.24], [1.77, 0.03, 19.79], [7.19, 0.02, 20.77], [6.98, 1.82, 21.83], [1.44, 0.02, 22.63], [1.23, 1.83, 23.54], [6.52, 1.83, 24.45], [1.78, 3.6, 6.74], [1.78, 5.4, 7.69], [7.18, 5.4, 8.62], [1.78, 3.6, 9.36], [7.17, 3.6, 10.33], [7.19, 5.4, 11.33], [1.8, 3.6, 11.94], [1.8, 5.39, 12.95], [0.0, 5.39, 13.99], [1.8, 3.6, 14.51], [0.0, 3.6, 15.55], [0.0, 5.39, 16.59], [1.8, 3.6, 17.11], [1.8, 5.39, 18.15], [0.0, 5.42, 19.2], [1.78, 3.63, 19.79], [0.0, 3.59, 20.74], [6.91, 5.39, 21.73], [1.46, 3.62, 22.63], [1.82, 5.4, 23.51], [7.04, 5.67, 24.38], [5.38, 0.01, 6.74], [5.38, 1.8, 7.69], [3.58, 1.81, 8.62], [5.38, 0.01, 9.36], [3.58, 0.0, 10.33], [3.59, 1.8, 11.33], [5.39, 0.0, 11.94], [5.39, 1.8, 12.95], [3.6, 1.8, 13.99], [5.39, 0.0, 14.51], [3.6, 0.0, 15.55], [3.6, 1.8, 16.59], [5.39, 0.0, 17.11], [5.39, 1.8, 18.15], [3.59, 1.82, 19.2], [5.39, 0.03, 19.75], [3.6, 0.01, 20.71], [3.34, 1.82, 21.72], [5.11, 0.02, 22.38], [4.85, 1.79, 23.29], [3.18, 1.52, 24.38], [5.38, 3.6, 6.74], [5.38, 5.4, 7.69], [3.58, 5.4, 8.62], [5.38, 3.6, 9.36], [3.58, 3.6, 10.33], [3.59, 5.4, 11.33], [5.39, 3.6, 11.94], [5.39, 5.39, 12.95], [3.6, 5.39, 13.99], [5.39, 3.6, 14.51], [3.6, 3.6, 15.55], [3.6, 5.39, 16.59], [5.39, 3.6, 17.11], [5.39, 5.39, 18.15], [3.6, 5.42, 19.24], [5.38, 3.62, 19.77], [3.6, 3.63, 20.72], [3.27, 5.42, 21.8], [5.07, 3.61, 22.45], [5.4, 5.43, 23.27], [3.72, 5.42, 24.43], [0.8, 1.45, 38.06], [1.52, 3.6, 36.43], [0.8, 1.45, 34.72], [1.53, 3.6, 33.05], [0.81, 1.45, 31.35], [1.53, 3.6, 29.66], [0.86, 1.33, 27.98], [1.52, 3.61, 26.6], [2.24, 5.76, 38.06], [2.96, 0.73, 36.43], [2.24, 5.76, 34.72], [2.96, 0.73, 33.05], [2.24, 5.76, 31.35], [3.0, 0.74, 29.69], [2.2, 5.87, 27.98], [3.0, 0.86, 26.25], [5.12, 0.01, 38.06], [5.84, 2.16, 36.43], [5.12, 0.01, 34.72], [5.84, 2.16, 33.05], [5.12, 0.01, 31.35], [5.89, 2.14, 29.69], [5.12, 0.0, 27.86], [6.06, 2.19, 26.35], [6.56, 4.32, 38.06], [0.08, 6.48, 36.43], [6.56, 4.32, 34.72], [0.09, 6.48, 33.05], [6.56, 4.32, 31.35], [0.05, 6.46, 29.7], [6.44, 4.36, 28.0], [0.04, 6.34, 26.25], [3.68, 2.88, 38.06], [4.4, 5.04, 36.43], [3.68, 2.88, 34.72], [4.4, 5.04, 33.05], [3.68, 2.88, 31.35], [4.35, 5.07, 29.69], [3.8, 2.85, 27.99], [4.18, 5.03, 26.33]], "relaxed_positions_A": [[1.78, 0.01, 6.74], [1.78, 1.8, 7.69], [7.18, 1.81, 8.62], [1.78, 0.01, 9.36], [7.17, 0.0, 10.33], [7.19, 1.8, 11.33], [1.8, 0.0, 11.94], [1.8, 1.8, 12.95], [0.0, 1.8, 13.99], [1.8, 0.0, 14.51], [0.0, 0.0, 15.55], [0.0, 1.8, 16.59], [1.8, 0.0, 17.11], [1.8, 1.8, 18.15], [0.0, 1.82, 19.19], [1.77, -0.0, 19.77], [7.2, 0.03, 20.81], [7.04, 1.84, 21.79], [1.46, 0.01, 22.59], [1.23, 1.84, 23.56], [6.54, 1.81, 24.43], [1.78, 3.6, 6.74], [1.78, 5.4, 7.69], [7.18, 5.4, 8.62], [1.78, 3.6, 9.36], [7.17, 3.6, 10.33], [7.19, 5.4, 11.33], [1.8, 3.6, 11.94], [1.8, 5.39, 12.95], [0.0, 5.39, 13.99], [1.8, 3.6, 14.51], [0.0, 3.6, 15.55], [0.0, 5.39, 16.59], [1.8, 3.6, 17.11], [1.8, 5.39, 18.15], [0.0, 5.36, 19.14], [1.8, 3.6, 19.76], [0.01, 3.59, 20.74], [6.93, 5.38, 21.68], [1.55, 3.62, 22.59], [1.88, 5.41, 23.54], [7.09, 5.64, 24.35], [5.38, 0.01, 6.74], [5.38, 1.8, 7.69], [3.58, 1.81, 8.62], [5.38, 0.01, 9.36], [3.58, 0.0, 10.33], [3.59, 1.8, 11.33], [5.39, 0.0, 11.94], [5.39, 1.8, 12.95], [3.6, 1.8, 13.99], [5.39, 0.0, 14.51], [3.6, 0.0, 15.55], [3.6, 1.8, 16.59], [5.39, 0.0, 17.11], [5.39, 1.8, 18.15], [3.59, 1.77, 19.14], [5.4, 0.0, 19.72], [3.61, 0.0, 20.71], [3.42, 1.81, 21.67], [5.2, 0.03, 22.35], [4.86, 1.79, 23.3], [3.2, 1.52, 24.34], [5.38, 3.6, 6.74], [5.38, 5.4, 7.69], [3.58, 5.4, 8.62], [5.38, 3.6, 9.36], [3.58, 3.6, 10.33], [3.59, 5.4, 11.33], [5.39, 3.6, 11.94], [5.39, 5.39, 12.95], [3.6, 5.39, 13.99], [5.39, 3.6, 14.51], [3.6, 3.6, 15.55], [3.6, 5.39, 16.59], [5.39, 3.6, 17.11], [5.39, 5.39, 18.15], [3.6, 5.41, 19.19], [5.37, 3.59, 19.74], [3.6, 3.64, 20.76], [3.34, 5.43, 21.78], [5.11, 3.61, 22.44], [5.44, 5.43, 23.28], [3.77, 5.45, 24.41], [0.83, 1.46, 38.03], [1.55, 3.61, 36.4], [0.83, 1.46, 34.69], [1.55, 3.62, 33.01], [0.83, 1.46, 31.32], [1.55, 3.61, 29.62], [0.88, 1.35, 27.94], [1.55, 3.62, 26.5], [2.27, 5.77, 38.03], [2.99, 0.74, 36.4], [2.27, 5.77, 34.69], [2.99, 0.74, 33.01], [2.27, 5.77, 31.32], [3.02, 0.75, 29.66], [2.23, 5.88, 27.94], [3.02, 0.84, 26.22], [5.14, 0.02, 38.03], [5.86, 2.18, 36.4], [5.15, 0.02, 34.69], [5.87, 2.18, 33.01], [5.15, 0.02, 31.32], [5.91, 2.15, 29.65], [5.15, 0.02, 27.87], [6.07, 2.19, 26.35], [6.58, 4.34, 38.03], [0.11, 6.49, 36.4], [6.58, 4.34, 34.69], [0.11, 6.49, 33.01], [6.59, 4.33, 31.32], [0.08, 6.48, 29.66], [6.49, 4.39, 27.98], [0.08, 6.38, 26.22], [3.7, 2.9, 38.03], [4.42, 5.05, 36.4], [3.71, 2.9, 34.69], [4.43, 5.05, 33.01], [3.71, 2.9, 31.32], [4.38, 5.07, 29.65], [3.81, 2.84, 27.97], [4.23, 5.05, 26.34]], "largest_force_eV_per_A": 0.05}, "notes_on_the_results": {"known_limit": "Against measurements of liquid metals on crystals with a gap, this method's works of separation did worse than predicting no change. They are those of ideal, clean faces, and can be many times the measured ones, above all on diamond, SiC and nitrides. "}, "run_times": ["structure search with the learned potential PET-MAD and D3 (124 atoms): 259 s on 16 vCPUs (AMD EPYC).", "r²SCAN+rVV10 potentials and edges of a bulk crystal in our DFT code (6 atoms): 4 s on 16 vCPUs (AMD EPYC).", "HSE06 band edges of a bulk crystal in our DFT code (6 atoms): 6 s on 16 vCPUs (AMD EPYC).", "r²SCAN+rVV10 relaxation of a slab in our DFT code, 5 runs (40 to 124 atoms): 18 to 405 s each on 16 vCPUs (AMD EPYC, Intel Xeon).", "r²SCAN+rVV10 single point of a slab in our DFT code, 5 runs (40 to 124 atoms): 30 to 393 s each on 16 vCPUs (AMD EPYC)."]}